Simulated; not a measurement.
{"formula": "Sc2IrSi", "space_group": "Amm2", "property": "orbital make-up of the electronic states", "method": {"name": "r²SCAN, with Löwdin's projections of the states", "program": "our DFT code", "known_error": "In our tests on 61 crystals, our DFT code and VASP agreed within 0.05 eV on a centre and 1 point on a share nine times in ten, but another choice of orbitals often changes a share by 10 to 60% of itself, and typically moves a centre by 0.1 eV, or by 0.3 for an early metal's d and 0.7 for a metal's p."}, "notes": ["Our DFT code projects the states on free atoms' orbitals, made orthogonal by Löwdin's method, and our own script averages over energy, so counts and shares are approximate.", "A shell's centre is the mean energy of the middle 80% of its filled states, over all its element's atoms, and its marks are the means around their 10% and 90% points. Its count includes its share of the bonds, so a formally empty shell has one too.", "Energies are from the Fermi level, and states are counted down to −12 eV, or −17 for Sc 3d and Si 3p. A shell may have gaps between its marks, so its centre is a mean and needn't be a level. Weight in a distant band can pull a mark far out, and the centre too.", "Densities of states are of both spins, and are converged to about 5%, except beside narrow peaks and in dips. Those at the Fermi level are averaged over about 0.1 eV, so beside a steep edge they take in its tail.", "The rest of the states lies in shells that aren't named, such as most elements' outer s, or in no orbital, as between the atoms. Most metals' empty p shells aren't projected on, so their neighbours' counts and shares take in part of that weight.", "The d shell of Sc is wide enough to take in part of the neighbours' states, so its weight in the filled states and at the Fermi level can be too high.", "These states are calculated without spin–orbit coupling, which would split Ir 5d."], "structure": {"cell": {"a": 3.755, "b": 3.92, "c": 10.072}, "sites": [["Sc", "2a", 0, 0, 0], ["Sc", "2b", 0.5, 0, 0.2857], ["Ir", "2a", 0, 0, 0.7242], ["Si", "2b", 0.5, 0, 0.5724]], "relaxed_in": "r²SCAN", "starting_structure": "a guess, made by putting other elements into a known structure and scaling its cell"}, "values": {"filled_shells": {"Sc 3d": {"electrons_per_atom": 1.8, "centre_eV": -2.08, "lower_mark_eV": -5.1, "upper_mark_eV": -0.3}, "Ir 5d": {"electrons_per_atom": 8.1, "centre_eV": -3.05, "lower_mark_eV": -4.5, "upper_mark_eV": -1.4}, "Si 3p": {"electrons_per_atom": 3.2, "centre_eV": -3.1, "lower_mark_eV": -5.2, "upper_mark_eV": -0.6}}, "states_at_the_fermi_level_per_eV_per_atom": 0.6, "mean_states_per_eV_per_atom_in_ranges_from_the_fermi_level": {"−1.5 to 0 eV": 0.66, "−0.3 to 0 eV": 0.62, "0 to 0.3 eV": 0.78, "0 to 1.5 eV": 0.75}, "shares_at_the_fermi_level_percent": {"Sc 3d": 50, "Si 3p": 18, "Ir 5d": 15, "the rest": 17}, "states_at_the_fermi_level_per_eV_per_atom_of_its_element": {"Sc 3d": 0.59, "Ir 5d": 0.37, "Si 3p": 0.43}}, "ground_state": {"method": "r²SCAN", "program": "our DFT code", "energy_above_hull_meV_per_atom": 109, "magnetic_order": "none"}, "notes_on_the_results": {"notes": ["Within 1.5 eV of the Fermi level the density of states, per eV and atom and averaged over about 0.1 eV, is highest (1.05) at +1.10 eV. Within 1.5 eV of the Fermi level it is lowest (0.47) at +0.70 eV."]}, "run_times": {"this_property": ["Our DFT code, r²SCAN single point with density of states (4 atoms, 10×10×10 k-mesh, 18×18×18 k-mesh for the density of states): 22 s on 16 vCPUs (AMD EPYC)."]}}